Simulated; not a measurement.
{"property": "structure and energy of a dislocation's core", "host": "BN", "host_structure": "zinc-blende", "dislocation": "perfect 60° dislocation", "burgers_vector": "1/2⟨110⟩, 2.55 Å long", "line": "⟨110⟩", "glide_plane": "{111}", "form": "N core: another bonding, which relaxed from the start 'shuffle set, with a fivefold column', split or spread over 5 Å; B core: another bonding, which relaxed from the start 'shuffle set, with a fivefold column'", "series": "The perfect 60° dislocation by host and by form, and the dislocations of c-BN.", "cell": "A periodic cell of 288 atoms, 5.1 Å long along the line, has two straight dislocations of opposite sign. Each lies 11 Å from the nearest other, and the cell was strained to cancel its mean stress, except along the line. They were begun undissociated, and the cell is too small for widely split partials. The two cores are chemically unlike, and can carry opposite charges, which shifts each one's electrostatic potential.", "method": "Plane-wave PAW DFT, at 0 K, with no vibrations or spin–orbit coupling. Every run has a cutoff of 330 eV (the middle of its fade, and below the program's default for many elements) and Gaussian smearing of 0.01 eV. r²SCAN relaxed the structures, at its own lattice. The values in HSE06 and a dielectric-dependent r²SCAN hybrid (22.4% exact exchange, which is 1/ε∞ in r²SCAN) are single points on those. Each supercell's energy follows the DFT code's search for lower electronic states, magnetic ones included. Forces are under 0.005 eV/Å on a 1×1×2 k-mesh that is shifted by a quarter step. The final energies and bands are on Γ-centred meshes, of 1×1×6 in r²SCAN, and 1×1×4 in HSE06 and the dielectric-dependent r²SCAN hybrid.", "search": "Classical potentials, fitted to other crystals of this sort or to this one, relaxed 9527 starts from elasticity, some after heating. DFT relaxed 4 of their low or well-known forms. The learned potential PET-MAD then relaxed 320 random leaps from the lowest, and DFT relaxed 2 of its other forms. Only neutral, stoichiometric cells of this period were tried.", "definition": "Energies are for each Å of one dislocation, as the mean of the two. The excess is over the same atoms in the perfect crystal, and depends on this cell. The core's energy is that less the array's anisotropic elastic energy, such that a lone dipole of width d along x has 2 E_core + 2 K ln(d/b). So it depends on the choice of b as the core's radius. The excess volume is the cell's over the crystal's for the same atoms, at the crystal's length along the line. Forms are compared by the core's energy, with r²SCAN's elastic energies in every method.", "known_errors": "This kind of calculation missed its check against measurements. Only 4 of 11 HSE06 level depths were within a factor of 1.5 (median error 61%), and those of partials in CdTe, ZnSe and GaN, which charge each other in these cells, were 680–850% too deep. r²SCAN matched 9 of 11 imaged forms, no better than guessing, missing AlN's edge and GaN's mixed core. Two spacings in CdTe were 1% and 11% too wide. Energies and bond lengths are unchecked. For the lowest forms of 12 partials and Lomer dislocations, a cell with 1.8 times the atoms changed the core's energy by 0.005 eV/Å (2%) on average, and the array's HSE06 gap by 0.05 eV (5%). Split and metallic cores can change several times as much. In 19 random cases, twice as many leaps from another seed found a lower form twice, by up to 0.015 eV/Å (4%), and once missed the first search's, by 0.07 eV/Å (12%). In 58 tests of r²SCAN, PBEsol and RPBE on small cells, these settings gave forces within 0.5% of those at 600 eV with the default cores.", "doubts": ["Some of these results are doubtful; see the notes after them."], "excess_energy_eV_per_ang": {"r²SCAN": 3.759, "HSE06": 3.9, "dielectric-dependent r²SCAN hybrid": 3.948}, "in_r²SCAN": {"core_energy_eV_per_ang": 1.706, "elastic_energy_eV_per_ang": 2.052, "prefactor_K_eV_per_ang": 1.425, "excess_volume_ang3_per_ang": 3.2, "crystal": {"lattice_ang": {"a": 3.61}, "stiffness_GPa": {"C11": 824, "C12": 175, "C44": 468}}}, "forms": {"energy_over_r²SCAN's_lowest_form_eV_per_ang": {"B core: another bonding, which relaxed from the start 'glide set, with a 5/7 ring and a single period'; N core: glide set, with a 5/7 ring and a single period (rings as seen along the line)": {"r²SCAN": 0.0, "HSE06": 0.0, "dielectric-dependent r²SCAN hybrid": 0.0}, "another bonding, which relaxed from the start 'glide set, with a 5/7 ring and its core atoms paired along the line' (rings as seen along the line)": {"r²SCAN": 0.175, "HSE06": 0.185, "dielectric-dependent r²SCAN hybrid": 0.192}, "N core: another bonding, which relaxed from the start 'shuffle set, reconstructed', split or spread over 5 Å; B core: another bonding, which relaxed from the start 'shuffle set, reconstructed'": {"r²SCAN": 0.529, "HSE06": 0.592, "dielectric-dependent r²SCAN hybrid": 0.621}}}, "Kohn_Sham_levels": {"about": "In eV above the perfect crystal's valence edge, as the potential at the atoms farthest from the cores places it, and at the mesh's k-points. Each lowest_empty_level includes any fall that r²SCAN finds on a mesh with 3×3 points across the line, which catches valleys away from Γ. They include the shifts from the array's strain. Where has_gap is false, bands overlap or are partly filled. bands has up to four filled and four empty ones that reach into the gap (in a magnetic cell each is one spin's), each as its lowest and highest level, its filling, and at its end nearest mid-gap its shares within 2.3 bonds of the N core and the B core (where an even spread gives 0.11).", "r²SCAN": {"crystal's_gap": 5.0, "highest_filled_level": 1.87, "lowest_empty_level": 2.09, "has_gap": true, "sum_of_the_moments'_sizes_muB": 3.0}, "HSE06": {"crystal's_gap": 5.79, "highest_filled_level": 2.08, "lowest_empty_level": 2.9, "has_gap": true, "sum_of_the_moments'_sizes_muB": 3.03, "bands": [[0.56, 0.77, 1.0, 0.39, 0.21], [0.59, 0.79, 1.0, 0.49, 0.05], [1.41, 2.04, 1.0, 0.0, 0.93], [1.42, 2.08, 1.0, 0.0, 0.93], [2.9, 3.08, 0.0, 0.75, 0.0], [3.08, 3.2, 0.0, 0.81, 0.0], [3.84, 4.04, 0.0, 0.0, 0.94], [3.89, 4.07, 0.0, 0.0, 0.94]]}, "dielectric-dependent r²SCAN hybrid": {"crystal's_gap": 6.68, "highest_filled_level": 1.93, "lowest_empty_level": 3.72, "has_gap": true, "sum_of_the_moments'_sizes_muB": 3.21}}, "structure_in_r²SCAN": {"about": "z is along the line, and y normal to {111}. The atoms nearest to a core are given as element, x, y and z in Å from its middle, and Löwdin charge in e (less the cell's mean). Atoms count as bonded within 1.2 times the crystal's bond, and like ones that share no unlike neighbour within 1.22 times their covalent radii's sum and 1.4 bonds (1.5 if both lack a neighbour). A core is named after the element of most of its oddly bonded atoms.", "cell_ang": [[12.2, -12.58, -0.47], [14.69, 12.58, 0.65], [0.0, 0.0, 5.11]], "N core": {"period_ang": 2.55, "in_5.11_ang_of_line": {"rings_of_3_4_5_or_7_atoms": {}, "atoms_without_their_four_usual_neighbours": {"B bonded to 3 N": 4, "N bonded to 3 B": 6}}, "shortest_and_longest_bonds_ang": {"B–N": [1.44, 1.76]}, "least_and_greatest_bond_angle_deg": [96, 123], "least_and_greatest_Voronoi_volume_percent_over_the_crystal's": [-8.2, 37.1], "electron's_potential_energy_around_it_over_the_far_atoms'_eV": 0.06, "atoms": ["B 1.13 0.37 1.91 0.49", "B 1.13 0.37 4.46 0.49", "N 1.23 -0.33 0.61 -0.39", "N 1.23 -0.33 3.16 -0.39", "N -1.73 -0.30 3.84 -0.33", "N -1.73 -0.30 1.28 -0.33", "N -0.69 1.93 0.93 -0.41", "N -0.69 1.93 3.48 -0.41", "B 1.09 -1.89 0.47 0.39", "B 1.09 -1.89 3.02 0.39", "B -1.35 -1.82 1.43 0.38", "B -1.35 -1.82 3.98 0.38", "N 1.37 1.83 2.03 -0.39", "N 1.37 1.83 4.59 -0.39", "N -0.51 -2.37 2.83 -0.40", "N -0.51 -2.37 0.27 -0.40", "B -2.45 0.21 2.51 0.38", "B -2.45 0.21 5.07 0.38", "B 0.67 2.38 0.81 0.37", "B 0.67 2.38 3.37 0.37", "B -1.37 2.34 2.23 0.36", "B -1.37 2.34 4.78 0.36"]}, "B core": {"period_ang": 2.55, "in_5.11_ang_of_line": {"rings_of_3_4_5_or_7_atoms": {}, "atoms_without_their_four_usual_neighbours": {"B bonded to 3 N": 4, "N bonded to 3 B": 2}}, "shortest_and_longest_bonds_ang": {"B–N": [1.46, 1.76]}, "least_and_greatest_bond_angle_deg": [100, 121], "least_and_greatest_Voronoi_volume_percent_over_the_crystal's": [-9.3, 33.5], "electron's_potential_energy_around_it_over_the_far_atoms'_eV": 0.18, "atoms": ["N -1.30 -0.30 3.15 -0.45", "N -1.30 -0.30 0.60 -0.45", "B 1.34 0.20 1.30 0.29", "B 1.34 0.20 3.85 0.30", "B -1.75 0.31 1.91 0.39", "B -1.75 0.31 4.46 0.39", "B 0.39 -1.85 1.59 0.32", "B 0.39 -1.86 4.15 0.32", "N 0.96 1.79 1.11 -0.38", "N 0.96 1.79 3.66 -0.38", "N 2.13 -0.21 0.07 -0.35", "N 2.13 -0.21 2.62 -0.35", "B 0.13 2.33 4.80 0.41", "B 0.13 2.33 2.25 0.41", "B -1.61 -1.77 3.05 0.38", "B -1.61 -1.77 0.50 0.38", "N -1.50 1.91 2.05 -0.38", "N -1.50 1.91 4.60 -0.38", "N -0.99 -2.35 1.73 -0.37", "N -1.00 -2.36 4.28 -0.37", "N 1.06 -2.33 2.85 -0.35", "N 1.06 -2.33 0.30 -0.35"]}}, "notes_on_the_results": {"doubts": ["A core is split or spread over 5 Å, so its parts lie nearer to the other dislocation than its middle does, and its energy depends on this cell more than a compact one's."]}, "run_times": ["r²SCAN relaxations of a clean dipole's atoms and cell, in the DFT code, 3 runs (288 atoms): 223 to 2,369 s each on 8 vCPUs (AMD EPYC).", "r²SCAN band edges of a clean dipole, in the DFT code, 2 runs (288 atoms): 46 to 85 s each on 16 vCPUs (AMD EPYC).", "r²SCAN band edges of a clean dipole, in the DFT code (288 atoms): 27 s on one H200.", "r²SCAN single point of a clean dipole, with a search for lower electronic states, in the DFT code (288 atoms): 837 s on 8 vCPUs (AMD EPYC).", "HSE06 single point of a clean dipole, with a search for lower electronic states, in the DFT code (288 atoms): 31 s on one H200.", "dielectric-dependent r²SCAN hybrid single point of a clean dipole, with a search for lower electronic states, in the DFT code (288 atoms): 53 s on one H200.", "a search for other forms of the cores, with the learned potential PET-MAD, 2 runs (288 atoms): 935 to 1,218 s each on 16 vCPUs (AMD EPYC).", "r²SCAN single point of the perfect supercell, with a search for lower electronic states, in the DFT code (288 atoms): 103 s on 8 vCPUs (AMD EPYC).", "HSE06 single point of the perfect supercell, with a search for lower electronic states, in the DFT code (288 atoms): 18 s on one H200.", "dielectric-dependent r²SCAN hybrid single point of the perfect supercell, with a search for lower electronic states, in the DFT code (288 atoms): 24 s on one H200."]}